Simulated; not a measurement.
{"material": "I4/mcm Ni₂B(101) on P-4m2 InGaP₂(001) [zincblende (100)]", "family": "metals on semiconductors and insulators", "design": {"substrate": "InGaP2", "film": "Ni2B", "fit": 1}, "method": "One abrupt interface between two stoichiometric slabs in vacuum, at 0 K, with the film strained to the substrate. Indices are on the axes of each space group's standard setting. Each crystal was relaxed beforehand in r²SCAN+rVV10 in VASP. The learned potential PET-MAD ranked its faces and endings, and with D3 chose the arrangement, and but for magnetic metals and some other magnets set the film's thinning and inner displacements and each slab's far face, which DFT holds as they are. r²SCAN+rVV10 in our DFT code (PAW, 480 eV, dipole correction) relaxed up to 6 Å on each side of the interface, and the same atoms of each slab alone, for up to three pairs of endings. The values are those of the pair with the highest work of separation less the cost of its two cuts, which is the potential's less what the bare slabs gain in DFT. Band edges are those of the unstrained bulk crystals in HSE06, plus any spin–orbit shift from r²SCAN in VASP, lined up by the atoms' potentials in each slab's middle, and followed to the interface along any field there.", "check_against_measurements": {"summary": "The barriers were compared with published measurements on 249 pairs, whatever face was measured and with a pair's two barriers related by its measured gap, and were 0.45 eV off for electrons and 0.53 for holes (root mean square), with the largest misses on wide gaps. Their differences between two substrates under one metal beat predicting none, though for electrons only narrowly without the gaps of over 5 eV, but those between two metals on one substrate didn't: they were 0.44 eV off against 0.38, though 70% of those measured at 0.2 eV or more had the right sign. The works were compared with those of 62 pairs, mostly from liquid drops on ceramics or glass and then raised by 28% (the median by which the solid metals' calculated surface energies exceed their liquids' measured surface tensions), and were 0.76 J/m² too high on average, most of all on nitrides, SiC and diamond, and their differences were worse than predicting none (1.04 against 0.54 J/m²). The dipole is unchecked. Where two metals' barriers were calculated to differ by 0.65 eV or more, the measured difference was typically a third of that, so a ranking of metals is the calculation's, and may not hold in real contacts. The 25 electron barriers that were calculated at 0.6 eV or less, with 1.5 eV or more for holes, were 0.5 eV too low on average. About a fifth of the library was added after this comparison: most of its magnets, ordered alloys and semimetals, every crystal of over 24 atoms, and those with Pr, Nd or a noble gas. Eleven electron barriers with those metals, seven of them Cr's, were then 0.77 eV off, or 0.43 without Cr on BN, which was 2.2 eV too low. Three more were stopped unfinished.", "properties": {"electron barrier": {"bar": "missed, with an error in a change of substrate of 0.63 eV, against a bar of 0.40 and 1.31 for predicting no change", "least_change_taken_as_resolved": "0.65 eV"}, "hole barrier": {"bar": "missed, with an error in a change of substrate of 0.80 eV, against a bar of 0.40 and 1.71 for predicting no change", "least_change_taken_as_resolved": "0.8 eV"}}, "failed": {"a barrier's change between two metals on one substrate": "an error of 0.44 eV, against a bar of 0.40 and 0.38 for predicting no change", "work of separation": "an error in a change of 1.04 J/m², against a bar of 0.45 and 0.54 for predicting no change"}}, "warnings": ["Under this face, InGaP₂'s ordered cell has planes with unlike shares of In and Ga, where a random alloy's are alike. So its bare levels and the values belong to this ordering and ending, and needn't be the alloy's.", "InGaP₂ is a small ordered cell, which stands for a crystal whose mixed atoms are usually disordered. Its gap and band edges may differ from a random one's by a few tenths of an eV.", "Nothing tests how far the two crystals would react in time, or whether this interface could be grown. Other faces, endings or oxygen contents can give very different values."], "caution": "Some of these results are doubtful; see the notes after them.", "substrate": {"formula": "InGaP2", "space_group": "P-4m2", "lattice_lengths_A": [3.985, 3.985, 5.709], "face": "(001)", "cells_in_the_ending": 2, "outer_planes_before_relaxing": "Ga, P₂ at 1.3 Å, In₂ at 2.9 Å", "on_the_relaxed_bare_face": "each element's outermost atom lies at a depth of 0.0 Å for Ga, 0.1 Å for P and 1.7 Å for In", "hse06_gap_eV": 1.78, "r2scan_rvv10_gap_without_spin_orbit_coupling_eV": 1.39, "spin_orbit_coupling_included": true, "bare_ionisation_energy_eV": 5.34, "bare_electron_affinity_eV": 3.56}, "film": {"formula": "Ni2B", "space_group": "I4/mcm", "lattice_lengths_A": [4.922, 4.922, 4.195], "face": "(101)", "cells_in_the_ending": 1, "outer_planes_before_relaxing": "NiB, Ni at 0.5 Å, NiB at 1.7 Å, Ni at 2.1 Å", "on_the_relaxed_bare_face": "each element's outermost atom lies at a depth of 0.0 Å for Ni and 0.2 Å for B", "note": "The lattice lengths are the unstrained crystal's, and the bare levels the strained film's.", "bare_work_function_eV": 4.96}, "fit": "6 cells of Ni₂B(101) on 6 of InGaP₂(001), with [11-1] along [010], in 95.3 Å² and 222 atoms; the film is strained by +3.8% and −3.9% in the plane and +0.5% along its normal", "values": {"electron_barrier_eV": 1.11, "hole_barrier_eV": 0.67, "work_of_separation_J_per_m2": 2.33, "shortest_distance_across_A": 2.1, "interface_dipole_eV": 0.29}, "standard_errors": {}, "definitions": {"electron_barrier_eV": "The substrate's conduction edge less the Fermi level.", "hole_barrier_eV": "The Fermi level less the substrate's valence edge.", "work_of_separation_J_per_m2": "The energy to part the interface into two relaxed slabs, with the film still strained.", "shortest_distance_across_A": "The shortest distance between an atom of the substrate and one of the film.", "interface_dipole_eV": "How far joining raises the film's levels against the substrate's, from where a common vacuum level puts them."}, "search": ["the learned potential PET-MAD, with D3's dispersion, relaxed 32 placings of 2 pairs of endings, and has a work of separation of 2.42 J/m² for this one", "InGaP₂(001) is made neutral by a partly filled outer plane, and ends, before relaxing and in 2 cells of its face, in Ga, P₂ at 1.3 Å, In₂ at 2.9 Å", "Ni₂B ends, before relaxing and in one cell of its face, in NiB, Ni at 0.5 Å, NiB at 1.7 Å, Ni at 2.1 Å", "InGaP₂'s indices are on its ordered cell's axes, and its (001) is the (100) face of its parent zincblende"], "other_endings": ["in the same DFT with InGaP₂ ending in In, P₂ at 1.5 Å, Ga₂ at 2.9 Å, which ranks 0.46 J/m² behind: electron barrier 0.96 eV, hole barrier 0.82 eV, dipole +0.89 eV and work of separation 1.94 J/m², with a bare ionisation energy of 4.89 eV for InGaP₂ and Ni–P nearest across (its joined cell's furthest atom, of Ni, moved 1.21 Å; less sure, for a rearranged joined cell)"], "bonding": "shortest distance across 2.10 Å (B–P, the film's atom first); contacts within 1.17 times their covalent radii and 0.7 Å of both atoms' shortest: B–P 2.1 per nm² at 2.10–2.12 Å, Ni–P 17.8 per nm² at 2.17–2.61 Å, B–Ga 3.1 per nm² at 2.26–2.27 Å, Ni–Ga 8.4 per nm² at 2.40–2.80 Å", "structure": {"cell_A": [[0.0, 7.969, 0.0], [-11.954, -3.985, 0.0], [0.0, 0.0, 46.08]], "symbols": "Ga P P In In P P Ga Ga P P In In P P Ga Ga P P In In P P Ga Ga P P In In P P Ga Ga P P In In P P Ga Ga P P In In P P Ga Ga P P In In P P Ga Ga P P In In P P Ga Ga P P In In P P Ga Ga P P In In P P Ga Ga P P In In P P Ga Ga P P In In P P Ga Ni B Ni Ni B Ni Ni B Ni Ni B Ni Ni B Ni Ni B Ni Ni B Ni Ni B Ni Ni B Ni Ni B Ni Ni B Ni Ni B Ni Ni B Ni Ni B Ni Ni B Ni Ni B Ni Ni B Ni Ni B Ni Ni B Ni Ni B Ni Ni B Ni Ni B Ni Ni B Ni Ni B Ni Ni B Ni Ni B Ni Ni B Ni Ni B Ni Ni B Ni Ni B Ni Ni B Ni Ni B Ni Ni B Ni Ni B Ni Ni B Ni Ni B Ni Ni B Ni Ni B Ni Ni B Ni Ni B Ni Ni B Ni Ni B Ni", "substrate_atoms": 96, "positions_from_the_learned_potential_A": [[-9.96, -1.99, 6.91], [-5.98, 4.18, 7.0], [-9.96, 3.79, 7.0], [-7.97, -0.0, 8.64], [-7.97, 3.98, 8.64], [-7.97, -1.99, 10.2], [-7.97, 1.99, 10.2], [-9.96, -1.99, 11.5], [-9.96, 1.99, 11.5], [-5.98, 3.98, 12.8], [-9.96, 3.98, 12.8], [-7.97, 0.0, 14.35], [-7.97, 3.98, 14.35], [-7.97, -1.99, 15.9], [-7.97, 1.99, 15.9], [-9.96, -1.99, 17.2], [-9.96, 1.99, 17.2], [-5.98, 3.98, 18.51], [-9.96, 3.98, 18.51], [-7.97, 0.0, 20.06], [-7.97, 3.98, 20.06], [-7.97, -1.99, 21.61], [-7.97, 1.99, 21.61], [-9.96, -1.99, 22.91], [-9.96, 1.99, 22.91], [-5.98, 4.0, 24.27], [-9.89, 3.98, 24.14], [-7.98, 0.16, 25.8], [-7.99, 4.01, 25.87], [-7.72, -1.85, 27.49], [-6.34, 2.68, 28.37], [-9.07, 2.02, 27.4], [-1.99, 5.98, 6.91], [-9.96, 0.19, 7.0], [-1.99, 3.79, 7.0], [-0.0, 7.97, 8.64], [-0.0, 3.98, 8.64], [-11.95, 1.99, 10.2], [-0.0, 1.99, 10.2], [-1.99, 5.98, 11.5], [-1.99, 1.99, 11.5], [-9.96, 0.0, 12.8], [-1.99, 3.98, 12.8], [0.0, 0.0, 14.35], [0.0, 3.98, 14.35], [0.0, 5.98, 15.9], [0.0, 1.99, 15.9], [-1.99, 5.98, 17.2], [-1.99, 1.99, 17.2], [-9.96, 0.0, 18.51], [-1.99, 3.98, 18.51], [0.0, 0.0, 20.06], [0.0, 3.98, 20.06], [0.0, 5.98, 21.61], [0.0, 1.99, 21.61], [-1.99, 5.98, 22.91], [-1.99, 1.99, 22.91], [-9.93, -0.03, 24.17], [-2.01, 3.99, 24.26], [-11.86, 3.77, 25.65], [-11.92, -0.21, 25.72], [-11.51, 1.8, 27.18], [-11.49, -2.22, 27.15], [-1.7, 1.28, 27.89], [-5.98, 1.99, 6.91], [-1.99, 0.19, 7.0], [-5.98, -0.19, 7.0], [-3.99, 3.98, 8.64], [-3.99, -0.0, 8.64], [-3.98, 1.99, 10.2], [-3.99, 5.97, 10.2], [-5.98, 1.99, 11.5], [-5.98, 5.98, 11.5], [-1.99, -0.0, 12.8], [-5.98, 0.0, 12.8], [-3.98, 3.98, 14.35], [-3.98, 0.0, 14.35], [-3.98, 1.99, 15.9], [-3.98, 5.98, 15.9], [-5.98, 1.99, 17.2], [-5.98, 5.98, 17.2], [-1.99, -0.0, 18.51], [-5.98, 0.0, 18.51], [-3.98, 3.98, 20.06], [-3.98, 0.0, 20.06], [-3.98, 1.99, 21.61], [-3.98, 5.98, 21.61], [-5.98, 1.99, 22.91], [-5.98, 5.98, 22.91], [-2.01, -0.03, 24.24], [-5.99, 0.04, 24.22], [-3.99, 4.34, 25.88], [-4.02, -0.07, 25.83], [-3.77, 2.13, 27.3], [-2.31, 5.36, 28.37], [-5.33, -1.64, 27.6], [-5.6, -1.06, 39.17], [-6.05, 4.94, 38.92], [-7.97, -1.92, 38.81], [-7.35, 4.03, 37.69], [-5.2, 3.84, 37.45], [-5.69, 5.84, 37.07], [-7.82, -1.97, 36.06], [-8.3, 0.05, 35.78], [-6.18, 3.83, 35.57], [-5.6, 5.78, 34.44], [-7.46, -1.05, 34.23], [-7.95, 4.94, 33.92], [-6.09, 3.77, 32.89], [-6.56, 5.78, 32.57], [-8.43, -1.08, 32.35], [-7.84, 4.85, 31.25], [-5.71, 4.7, 31.0], [-6.27, -1.28, 30.7], [-8.41, -1.12, 29.47], [-4.92, 3.67, 29.55], [-6.69, 4.76, 29.09], [-5.6, 2.93, 39.17], [-6.05, 0.96, 38.92], [-7.97, 2.06, 38.81], [-7.35, 0.04, 37.69], [-5.2, -0.14, 37.45], [-5.69, 1.85, 37.07], [-7.82, 2.01, 36.06], [-8.3, 4.03, 35.78], [-6.18, -0.15, 35.57], [-5.6, 1.8, 34.44], [-7.46, 2.93, 34.23], [-7.95, 0.96, 33.92], [-6.1, -0.21, 32.86], [-6.58, 1.8, 32.59], [-8.43, 2.91, 32.36], [-7.84, 0.86, 31.23], [-5.71, 0.66, 30.92], [-6.25, 2.71, 30.77], [-8.35, 2.91, 29.55], [-4.89, -0.38, 29.48], [-6.76, 0.67, 29.07], [-9.59, 0.27, 39.17], [-10.03, -1.7, 38.92], [-0.01, 3.39, 38.81], [-11.34, -2.61, 37.69], [-9.19, -2.8, 37.45], [-9.68, -0.8, 37.07], [-11.8, -0.64, 36.06], [-0.33, 5.36, 35.78], [-10.17, -2.81, 35.57], [-9.59, -0.86, 34.44], [-11.44, 0.27, 34.23], [-11.93, -1.7, 33.92], [-10.07, -2.87, 32.87], [-10.54, -0.83, 32.61], [-0.46, 4.27, 32.37], [-11.81, -1.77, 31.33], [-9.68, -1.98, 30.94], [-10.23, 0.03, 30.7], [-0.46, 4.26, 29.58], [-8.89, 4.9, 29.51], [-10.76, -1.95, 29.18], [-9.59, 4.25, 39.17], [-10.03, 2.29, 38.92], [-0.01, 7.38, 38.81], [-11.34, 1.37, 37.69], [-9.19, 1.19, 37.45], [-9.68, 3.18, 37.07], [-11.8, 3.34, 36.06], [-0.33, 1.37, 35.78], [-10.17, 1.18, 35.57], [-9.59, 3.13, 34.44], [-11.44, -3.71, 34.23], [-11.93, 2.29, 33.92], [-10.07, 1.12, 32.87], [-10.56, 3.13, 32.59], [-0.46, 0.27, 32.38], [-11.85, 2.23, 31.26], [-9.68, 2.0, 30.97], [-10.21, 4.01, 30.72], [-0.44, 0.27, 29.74], [-8.9, 0.91, 29.5], [-10.73, 2.07, 29.17], [-1.62, 1.6, 39.17], [-2.06, -0.37, 38.92], [-3.99, 0.74, 38.81], [-3.37, 6.69, 37.69], [-1.22, 6.5, 37.45], [-1.71, 0.52, 37.07], [-3.83, 0.68, 36.06], [-4.31, 2.7, 35.78], [-2.2, 6.49, 35.57], [-1.62, 0.47, 34.44], [-3.47, 1.6, 34.23], [-3.96, -0.37, 33.92], [-2.11, 6.44, 32.89], [-2.6, 0.48, 32.57], [-4.46, 1.6, 32.35], [-3.9, -0.42, 31.24], [-1.77, -0.59, 31.02], [-2.34, 1.42, 30.71], [-4.49, 1.62, 29.37], [-0.85, 6.33, 29.44], [-2.73, -0.58, 29.13], [-1.62, 5.58, 39.17], [-2.06, 3.62, 38.92], [-3.99, 4.72, 38.81], [-3.37, 2.7, 37.69], [-1.22, 2.52, 37.45], [-1.71, 4.51, 37.07], [-3.83, 4.67, 36.06], [-4.31, -1.28, 35.78], [-2.2, 2.5, 35.57], [-1.62, 4.46, 34.44], [-3.47, 5.59, 34.23], [-3.96, 3.62, 33.92], [-2.11, 2.45, 32.88], [-2.58, 4.46, 32.59], [-4.44, 5.59, 32.37], [-3.86, 3.55, 31.26], [-1.72, 3.36, 31.0], [-2.25, 5.4, 30.77], [-4.34, 5.57, 29.61], [-0.85, 2.34, 29.65], [-2.74, 3.35, 29.11]], "relaxed_positions_A": [[-9.96, -1.99, 6.91], [-5.98, 4.18, 7.0], [-9.96, 3.79, 7.0], [-7.97, -0.0, 8.64], [-7.97, 3.98, 8.64], [-7.97, -1.99, 10.2], [-7.97, 1.99, 10.2], [-9.96, -1.99, 11.5], [-9.96, 1.99, 11.5], [-5.98, 3.98, 12.8], [-9.96, 3.98, 12.8], [-7.97, 0.0, 14.35], [-7.97, 3.98, 14.35], [-7.97, -1.99, 15.9], [-7.97, 1.99, 15.9], [-9.96, -1.99, 17.2], [-9.96, 1.99, 17.2], [-5.98, 3.98, 18.51], [-9.96, 3.98, 18.51], [-7.97, 0.0, 20.06], [-7.97, 3.98, 20.06], [-7.97, -1.99, 21.61], [-7.97, 1.99, 21.61], [-9.96, -1.99, 22.91], [-9.96, 1.99, 22.91], [-6.02, 4.01, 24.27], [-9.93, 3.96, 24.18], [-7.98, 0.11, 25.8], [-8.03, 4.01, 25.89], [-7.76, -1.87, 27.51], [-6.33, 2.73, 28.32], [-8.82, 1.95, 27.49], [-1.99, 5.98, 6.91], [-9.96, 0.19, 7.0], [-1.99, 3.79, 7.0], [-0.0, 7.97, 8.64], [-0.0, 3.98, 8.64], [-11.95, 1.99, 10.2], [-0.0, 1.99, 10.2], [-1.99, 5.98, 11.5], [-1.99, 1.99, 11.5], [-9.96, 0.0, 12.8], [-1.99, 3.98, 12.8], [0.0, 0.0, 14.35], [0.0, 3.98, 14.35], [0.0, 5.98, 15.9], [0.0, 1.99, 15.9], [-1.99, 5.98, 17.2], [-1.99, 1.99, 17.2], [-9.96, 0.0, 18.51], [-1.99, 3.98, 18.51], [0.0, 0.0, 20.06], [0.0, 3.98, 20.06], [0.0, 5.98, 21.61], [0.0, 1.99, 21.61], [-1.99, 5.98, 22.91], [-1.99, 1.99, 22.91], [-9.96, -0.03, 24.19], [-2.03, 3.99, 24.25], [-11.9, 3.63, 25.71], [-11.95, -0.3, 25.72], [-11.91, 1.64, 27.37], [-11.54, -2.33, 27.18], [-1.78, 1.26, 27.93], [-5.98, 1.99, 6.91], [-1.99, 0.19, 7.0], [-5.98, -0.19, 7.0], [-3.99, 3.98, 8.64], [-3.99, -0.0, 8.64], [-3.98, 1.99, 10.2], [-3.99, 5.97, 10.2], [-5.98, 1.99, 11.5], [-5.98, 5.98, 11.5], [-1.99, 0.0, 12.8], [-5.98, 0.0, 12.8], [-3.98, 3.98, 14.35], [-3.98, 0.0, 14.35], [-3.98, 1.99, 15.9], [-3.98, 5.98, 15.9], [-5.98, 1.99, 17.2], [-5.98, 5.98, 17.2], [-1.99, 0.0, 18.51], [-5.98, 0.0, 18.51], [-3.98, 3.98, 20.06], [-3.98, 0.0, 20.06], [-3.98, 1.99, 21.61], [-3.98, 5.98, 21.61], [-5.98, 1.99, 22.91], [-5.98, 5.98, 22.91], [-2.01, -0.04, 24.26], [-6.01, 0.04, 24.21], [-4.02, 4.4, 25.86], [-4.04, -0.03, 25.82], [-3.76, 2.21, 27.26], [-2.16, 5.42, 28.24], [-5.35, -1.55, 27.63], [-5.55, -1.04, 39.16], [-5.99, 4.96, 38.91], [-7.92, -1.9, 38.81], [-7.3, 4.05, 37.69], [-5.15, 3.86, 37.45], [-5.64, 5.85, 37.06], [-7.76, -1.96, 36.06], [-8.24, 0.06, 35.77], [-6.13, 3.85, 35.57], [-5.55, 5.8, 34.44], [-7.41, -1.04, 34.22], [-7.89, 4.96, 33.92], [-6.03, 3.8, 32.89], [-6.52, 5.81, 32.58], [-8.4, -1.06, 32.34], [-7.78, 4.88, 31.25], [-5.66, 4.72, 31.0], [-6.23, -1.24, 30.71], [-8.37, -1.1, 29.51], [-4.88, 3.71, 29.53], [-6.64, 4.8, 29.08], [-5.55, 2.94, 39.16], [-5.99, 0.98, 38.91], [-7.92, 2.08, 38.81], [-7.3, 0.06, 37.69], [-5.15, -0.12, 37.45], [-5.64, 1.87, 37.06], [-7.76, 2.03, 36.06], [-8.24, 4.05, 35.77], [-6.13, -0.14, 35.57], [-5.55, 1.82, 34.44], [-7.41, 2.95, 34.22], [-7.89, 0.98, 33.92], [-6.04, -0.18, 32.87], [-6.54, 1.83, 32.6], [-8.39, 2.93, 32.35], [-7.8, 0.88, 31.25], [-5.66, 0.7, 30.93], [-6.2, 2.72, 30.76], [-8.3, 2.95, 29.6], [-4.87, -0.35, 29.49], [-6.74, 0.71, 29.08], [-9.53, 0.28, 39.16], [-9.98, -1.68, 38.91], [0.05, 3.41, 38.81], [-11.28, -2.6, 37.69], [-9.13, -2.78, 37.45], [-9.62, -0.79, 37.06], [-11.75, -0.63, 36.06], [-0.28, 5.37, 35.77], [-10.11, -2.79, 35.57], [-9.53, -0.84, 34.44], [-11.39, 0.29, 34.22], [-11.88, -1.68, 33.92], [-10.02, -2.84, 32.87], [-10.51, -0.8, 32.62], [-0.42, 4.29, 32.35], [-11.76, -1.75, 31.33], [-9.65, -1.97, 30.96], [-10.2, 0.05, 30.72], [-0.42, 4.29, 29.56], [-8.84, 4.93, 29.54], [-10.72, -1.92, 29.16], [-9.53, 4.27, 39.16], [-9.98, 2.3, 38.91], [0.05, 7.39, 38.81], [-11.28, 1.39, 37.69], [-9.13, 1.2, 37.45], [-9.62, 3.2, 37.06], [-11.75, 3.36, 36.06], [-0.28, 1.39, 35.77], [-10.11, 1.19, 35.57], [-9.53, 3.14, 34.44], [-11.39, -3.69, 34.22], [-11.88, 2.3, 33.92], [-10.02, 1.15, 32.87], [-10.51, 3.16, 32.59], [-0.41, 0.28, 32.36], [-11.75, 2.23, 31.24], [-9.64, 2.01, 30.96], [-10.18, 4.03, 30.71], [-0.39, 0.31, 29.74], [-8.85, 0.92, 29.51], [-10.63, 2.04, 29.08], [-1.56, 1.61, 39.16], [-2.01, -0.35, 38.91], [-3.94, 0.75, 38.81], [-3.32, 6.7, 37.69], [-1.16, 6.52, 37.45], [-1.66, 0.54, 37.06], [-3.78, 0.7, 36.06], [-4.26, 2.72, 35.77], [-2.14, 6.5, 35.57], [-1.57, 0.49, 34.44], [-3.42, 1.62, 34.22], [-3.91, -0.35, 33.92], [-2.06, 6.46, 32.88], [-2.55, 0.51, 32.57], [-4.42, 1.63, 32.34], [-3.85, -0.39, 31.24], [-1.72, -0.56, 31.03], [-2.3, 1.46, 30.67], [-4.47, 1.66, 29.34], [-0.78, 6.39, 29.5], [-2.68, -0.61, 29.14], [-1.56, 5.6, 39.16], [-2.01, 3.63, 38.91], [-3.94, 4.74, 38.81], [-3.32, 2.72, 37.69], [-1.16, 2.53, 37.45], [-1.66, 4.52, 37.06], [-3.78, 4.68, 36.06], [-4.26, -1.27, 35.77], [-2.14, 2.52, 35.57], [-1.57, 4.47, 34.44], [-3.42, 5.6, 34.22], [-3.91, 3.63, 33.92], [-2.05, 2.47, 32.86], [-2.54, 4.49, 32.58], [-4.39, 5.62, 32.35], [-3.81, 3.57, 31.24], [-1.68, 3.39, 30.99], [-2.2, 5.41, 30.74], [-4.32, 5.59, 29.63], [-0.79, 2.37, 29.64], [-2.71, 3.43, 29.04]], "largest_force_eV_per_A": 0.057}, "notes_on_the_results": {"known_limit": "Against measurements of liquid metals on crystals with a gap, this method's works of separation did worse than predicting no change. They are those of ideal, clean faces, and can be many times the measured ones, above all on diamond, SiC and nitrides. ", "warnings": ["InGaP₂'s bare levels, and so the dipole, are those of its partly filled plane, and may be far from a real surface's. So may the line-up, where the crystals hardly bond.", "The joined cell has rearranged, moving an atom of P in InGaP₂ by 2.1 Å, and another search could end elsewhere.", "The crystals have begun to react or mix, and the values include that. These atoms have lost at least half of their shortest bonds to their own crystal, and are bonded to the other: 2 P of InGaP₂ (from In to B) and 2 Ga of InGaP₂ (from P to B)."]}, "run_times": ["structure search with the learned potential PET-MAD and D3 (222 atoms): 678 s on 16 vCPUs (AMD EPYC).", "r²SCAN+rVV10 potentials and edges of a bulk crystal in our DFT code (4 atoms): 5 s on 16 vCPUs (AMD EPYC).", "HSE06 band edges of a bulk crystal in our DFT code (4 atoms): 8 s on 16 vCPUs (AMD EPYC).", "r²SCAN+rVV10 relaxation of a slab in our DFT code, 5 runs (96 to 222 atoms): 60 to 744 s each on 16 vCPUs (AMD EPYC).", "r²SCAN+rVV10 single point of a slab in our DFT code, 2 runs (222 atoms): 334 to 343 s each on 60 vCPUs (AMD EPYC).", "r²SCAN+rVV10 single point of a slab in our DFT code, 3 runs (96 to 126 atoms): 104 to 163 s each on 16 vCPUs (AMD EPYC, Intel Xeon)."]}